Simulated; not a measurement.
{"formula": "MgPdCm2O6", "space_group": "P2_1/c", "property": "Bader charges", "method": {"name": "r²SCAN, with Bader's analysis of the density", "program": "our DFT code", "known_error": "In our tests on over 100 crystals, our DFT code's and VASP's mean charges of an element differed by 0.01 e in the median, and by about 0.3 e at most, in perchlorates, where our DFT code's match a calculation with all the electrons."}, "notes": ["A Bader charge is not an oxidation state: in a salt it's usually smaller, and in an alloy it also counts how the atoms share the space.", "Our own script averages the atoms' charges, and gives any maximum of the density on a bond between two like atoms of a non-metal or metalloid to those atoms.", "The values leave out spin–orbit coupling.", "The remaining notes are on the crystal's structure and ground state.", "Nearly all the compounds of Cm from which the hull is built are copies of like elements' compounds, so a missing competing phase is likelier than usual.", "The gap in r²SCAN is typically 20 to 30% too narrow, by our tests.", "With spin–orbit coupling a gap in r²SCAN is usually too narrow, so it needn't be nearer the real one than the gap without.", "r²SCAN can choose the wrong magnetic order, or give one to a crystal that really has none."], "values": {"mean_charges_e": {"Mg": 1.75, "Pd": 1.46, "Cm": 2.13, "O": -1.24}, "mean_basin_volumes_Å3": {"Mg": 4.4, "Pd": 10.5, "Cm": 16.4, "O": 12.0}}, "structure": {"cell": {"a": 5.43, "b": 5.673, "c": 9.475, "beta": 124.82}, "sites": [["Mg", "2a", 0, 0, 0], ["Pd", "2d", 0.5, 0, 0.5], ["Cm", "4e", 0.2654, 0.0614, 0.7494], ["O", "4e", 0.1537, 0.0306, 0.253], ["O", "4e", 0.2527, 0.6988, 0.0507], ["O", "4e", 0.3583, 0.2055, 0.0526]], "relaxed_in": "r²SCAN", "starting_structure": "a guess, made by putting other elements into another crystal's structure, with its cell estimated from like compounds, by learned potentials and a fit to DFT's volumes"}, "ground_state": {"method": "r²SCAN", "program": "our DFT code", "energy_above_hull_meV_per_atom": 0, "magnetic_order": "antiferromagnetic"}, "run_times": {"this_property": ["Our DFT code, r²SCAN single point with Bader charges (20 atoms, 168 k-points, spin-polarised): 90 s on 16 vCPUs (Intel Xeon)."]}}